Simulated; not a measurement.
{"series": "Ions by the loss of X from Sc(O)X, in the gas", "what_changes": "the ligand X", "about": "These values are gathered from the members' own records, and the series may have further members that aren't given here. A pair of members is compared in the methods that have both. The methods disagree on it if two put it in opposite orders, each by more than any stated margin, and it's otherwise too close to tell if one is within that margin. Signs are counted likewise. A percentage is null where the mean size is within the margin. Agreement between methods doesn't show that they're right.", "quantities": [{"quantity": "the threshold at 0 K of dissociative attachment, with the electron on what is lost, in eV", "methods_and_checks": ["A threshold is the least energy that an electron has to bring for the parts at rest, with no barrier or resonance calculated, and a negative one means that the step gives out energy. Single points in PySCF, in a triple-zeta basis with diffuse functions (quadruple zeta for CCSD(T)), on ωB97X-D3(BJ) structures, with a shared spin–orbit shift and, unless the value is vertical, zero-point energy. A member may never have been made. Each ion has the lowest form that any start reached. Other isomers weren't searched for, and may lie lower. Thresholds of attachment aren't checked against measurements."], "members": [{"member": "e⁻ + ScOF → ScO + F⁻ (X = F)", "ωB97M-V": 2.76, "PBE0-D3(BJ)": 2.68, "r²SCAN-D4": 2.82, "B2GP-PLYP-D3(BJ)": 2.61, "CCSD(T)": 2.7}, {"member": "e⁻ + ScOCl → ScO + Cl⁻ (X = Cl)", "ωB97M-V": 1.26, "PBE0-D3(BJ)": 1.19, "r²SCAN-D4": 1.27, "B2GP-PLYP-D3(BJ)": 1.2, "CCSD(T)": 1.23}, {"member": "e⁻ + ScOBr → ScO + Br⁻ (X = Br)", "ωB97M-V": 0.93, "PBE0-D3(BJ)": 0.86, "r²SCAN-D4": 0.93, "B2GP-PLYP-D3(BJ)": 0.9, "CCSD(T)": 0.88}, {"member": "e⁻ + ScO(OH) → ScO + OH⁻ (X = OH, hydroxo)", "ωB97M-V": 3.08, "PBE0-D3(BJ)": 3.01, "r²SCAN-D4": 3.11, "B2GP-PLYP-D3(BJ)": 2.94, "CCSD(T)": 2.99}], "agreement": {"margin": 0.05, "all methods": {"on_each_member's_sign": {"agree": 4, "disagree": 0}, "on_each_pair's_order": {"agree": 6, "disagree": 0}}, "PBE0-D3(BJ) against ωB97M-V": {"on_each_member's_sign": {"agree": 4, "disagree": 0}, "on_each_pair's_order": {"agree": 6, "disagree": 0}, "mean_difference": -0.0725, "mean_absolute_difference_as_percent_of_the_mean_size": 3.6, "mean_absolute_difference_in_changes_between_members_as_percent_of_their_mean_size": 0.4}, "r²SCAN-D4 against ωB97M-V": {"on_each_member's_sign": {"agree": 4, "disagree": 0}, "on_each_pair's_order": {"agree": 6, "disagree": 0}, "mean_difference": 0.025, "mean_absolute_difference_as_percent_of_the_mean_size": 1.2, "mean_absolute_difference_in_changes_between_members_as_percent_of_their_mean_size": 2.5}, "B2GP-PLYP-D3(BJ) against ωB97M-V": {"on_each_member's_sign": {"agree": 4, "disagree": 0}, "on_each_pair's_order": {"agree": 6, "disagree": 0}, "mean_difference": -0.095, "mean_absolute_difference_as_percent_of_the_mean_size": 4.7, "mean_absolute_difference_in_changes_between_members_as_percent_of_their_mean_size": 5.5}, "CCSD(T) against ωB97M-V": {"on_each_member's_sign": {"agree": 4, "disagree": 0}, "on_each_pair's_order": {"agree": 6, "disagree": 0}, "mean_difference": -0.0575, "mean_absolute_difference_as_percent_of_the_mean_size": 2.9, "mean_absolute_difference_in_changes_between_members_as_percent_of_their_mean_size": 2.4}}}]}